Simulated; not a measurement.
{"formula": "CaY2Si2", "space_group": "P4/mbm", "property": "orbital make-up of the electronic states", "method": {"name": "r²SCAN, with Löwdin's projections of the states", "program": "our DFT code", "known_error": "In our tests on 61 crystals, our DFT code and VASP agreed within 0.05 eV on a centre and 1 point on a share nine times in ten, but another choice of orbitals often changes a share by 10 to 60% of itself, and typically moves a centre by 0.1 eV, or by 0.3 for an early metal's d and 0.7 for a metal's p."}, "notes": ["Our DFT code projects the states on free atoms' orbitals, made orthogonal by Löwdin's method, and our own script averages over energy, so counts and shares are approximate.", "A shell's centre is the mean energy of the middle 80% of its filled states, over all its element's atoms, and its marks are the means around their 10% and 90% points. Its count includes its share of the bonds, so a formally empty shell has one too.", "Energies are from the Fermi level, and states are counted down to −17 eV. A shell may have gaps between its marks, so its centre is a mean and needn't be a level. Weight in a distant band can pull a mark far out, and the centre too.", "Densities of states are of both spins, and are converged to about 5%, except beside narrow peaks and in dips. Those at the Fermi level are averaged over about 0.1 eV, so beside a steep edge they take in its tail.", "The rest of the states lies in shells that aren't named, such as most elements' outer s, or in no orbital, as between the atoms. Most metals' empty p shells aren't projected on, so their neighbours' counts and shares take in part of that weight.", "The empty d shell of Ca is projected on for the shares, and not for the counts.", "The d shells of Ca and Y are wide enough to take in part of the neighbours' states, so their weight in the filled states and at the Fermi level can be too high."], "values": {"filled_shells": {"Y 4d": {"electrons_per_atom": 2.2, "centre_eV": -1.76, "lower_mark_eV": -5.9, "upper_mark_eV": -0.4}, "Si 3p": {"electrons_per_atom": 3.3, "centre_eV": -2.38, "lower_mark_eV": -4.8, "upper_mark_eV": -0.8}}, "states_at_the_fermi_level_per_eV_per_atom": 0.34, "mean_states_per_eV_per_atom_in_ranges_from_the_fermi_level": {"−1.5 to 0 eV": 0.59, "−0.3 to 0 eV": 0.36, "0 to 0.3 eV": 0.36, "0 to 1.5 eV": 0.7}, "shares_at_the_fermi_level_percent": {"Y 4d": 58, "Si 3p": 17, "Ca 3d": 13, "the rest": 11}, "states_at_the_fermi_level_per_eV_per_atom_of_its_element": {"Ca 3d": 0.22, "Y 4d": 0.5, "Si 3p": 0.15}}, "structure": {"cell": {"a": 7.522, "c": 4.273}, "sites": [["Ca", "2a", 0, 0, 0], ["Y", "4h", 0.1774, 0.6774, 0.5], ["Si", "4g", 0.3868, 0.8868, 0]], "relaxed_in": "r²SCAN", "starting_structure": "a guess, made by putting other elements into another crystal's structure, and relaxing or resizing it with learned potentials"}, "ground_state": {"method": "r²SCAN", "program": "our DFT code", "energy_above_hull_meV_per_atom": 31, "magnetic_order": "none"}, "notes_on_the_results": {"notes": ["Within 1.5 eV of the Fermi level the density of states, per eV and atom and averaged over about 0.1 eV, is highest (1.09) at +1.05 eV. It stays above half of that from +0.43 to +1.48 eV. Within 1.5 eV of the Fermi level it is lowest (0.34) at −0.10 eV."]}, "run_times": {"this_property": ["Our DFT code, r²SCAN single point with density of states, 2 runs (10 atoms, 200 k-points, 1,215-point k-mesh for the density of states): 12 to 14 s each on 16 vCPUs (AMD EPYC).", "Of these, the runs added for the analysis of the shells (methods run: r²SCAN) used 3.2 vCPU-minutes.", "Of these, the runs added for the analysis of the Fermi level (methods run: r²SCAN) used 3.7 vCPU-minutes.", "A calculation may also rest on runs that weren't added for it."]}}